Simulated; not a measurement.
{"property": "nucleation of a metal on a surface: a small cluster, flat against heaped", "metal": "Mo", "atoms": 5, "substrate": "Si(111), with one CH₃ on each top Si atom", "series": ["Mo clusters on Si(111), with one CH₃ on each top Si atom, by the number of atoms", "Clusters of 5 atoms on Si(111), with one CH₃ on each top Si atom, by the metal", "Clusters of 5 Mo atoms, by the substrate"], "slab": "The slab was cut from the bulk crystal, with 3 bilayers and an H-capped back. The lowest bilayer and its H are held. Its cell has 99 atoms. A cluster on top may be only metastable, and bindings can't be compared between metals here.", "method": "Plane-wave PAW DFT, with a dipole correction, a 2×2 k-mesh and 0.03 eV of Gaussian smearing, from which the energies are extrapolated to none. r²SCAN+rVV10 (cutoff 510 eV) chose the structures. PBEsol (510 eV) and rev-vdW-DF2 (510 eV) relaxed those again wherever they give a value, with no wider search. All are on r²SCAN+rVV10's lattice. In the DFT code each final energy had a search for lower electronic states with collinear spins, which doesn't try every magnetic order. There is no spin–orbit, zero-point or thermal term, and no vibrations were calculated. The free atom is in each method's lowest state, which needn't be the real atom's.", "search": "The learned potentials PET-MAD-S v1.6.0 and PET-OMat-S v1.0.0 (with D3) and a third one relaxed 606 random, grown and altered starts, some of them as deep as the lone adatom, and any that split or came within 4.3 Å of its periodic image was dropped. r²SCAN+rVV10 at 450 eV on a 1×1 k-mesh shifted off Γ began to relax 22 of their low structures, and went on with 14, of which 5 had the full settings. A potential also chose some of the relaxations' steps, but every structure here ends on DFT's own forces (at most 0.06 eV/Å, or 0.08 in the other relaxed methods).", "definitions": "A cluster is heaped if an atom sits on top of others, or stands over 1.2 Å above one and clearly further from the slab, so an upright one counts. Any other is called flat, and can be tilted, puckered or even three-dimensional. Either may be a saddle. One under which a bond of the slab has parted counts apart, as reacted. Reactions, alloying and defects weren't searched for. But for their difference, the energies are of the lower of flat and heaped, and a positive binding is a gain.", "known_errors": "This method missed our own marks against measurements. In r²SCAN+rVV10, dimers' binding on metals had a median error of 47% (0.09 eV; always guessing the measured median gives 34%), too strong in 6 of 14, with the right sign in 10 of 11 changes over 0.1 eV. Lone atoms' binding, nearly all on metals, had a median error of 26% (0.53 eV; always guessing the measured median gives 15%), too strong in 21 of 26, with the right sign in 48 of 62 changes over 0.1 eV. Whether the flat cluster of six is the lower gave the observed wetting in 50 of 59 pairs, and wrongly said 'wets' in 9 and 'does not wet' in 0, while guessing that metals alone are wetted gets 50. No nitride, silica or passivated face was among these. A search of twice the effort from another seed, on 25 random pairs of this sort, ended over 0.1 eV lower for 8 of 129 structures and as much higher for 1 (by at most 1.2 eV, or 11% of that one's binding against free atoms). It found 6 forms that the first hadn't, and missed 3. With a denser mesh (and a metal one layer thicker) or a wider sheet, the binding per atom of 12 clusters of four against free atoms moved by at most 0.09 eV (2%). Heaped less flat moved by at most 0.11 eV (10% of its mean size), but for one case whose new search missed the lowest heap, by 2.0 eV.", "doubts": ["Some of these results are doubtful; see the notes after them."], "energies_eV": {"energy per atom over the bulk metal": {"PBEsol": 3.46, "rev-vdW-DF2": 3.34}, "binding per atom, against free atoms": {"PBEsol": 3.66, "rev-vdW-DF2": 3.42}, "binding against two clusters, of 3 and 2 atoms": {"PBEsol": 4.97, "rev-vdW-DF2": 4.71}}, "forms_not_found": {"flat": "Of the flat structures that r²SCAN+rVV10 followed, 6 became heaped."}, "reacted_over_the_lowest_intact_in_r²SCAN+rVV10_eV": -5.58, "structures_in_r²SCAN+rVV10": {"surface_cell_ang": [[11.53, 0.0], [-5.77, 9.99]], "heaped": {"shape": "three-dimensional", "raised_atoms": 3, "distances_between_neighbours_ang": [2.25, 2.25, 2.26, 2.31, 2.31, 2.62, 2.62, 2.85, 2.86], "each_atom's_nearest_in_the_slab_ang": ["H 2.10, C 2.54", "H 3.39", "H 4.81", "H 2.19, H 2.35, C 2.57", "H 3.26"], "heights_over_the_clean_slab's_highest_atom_but_H_ang": [2.36, 3.67, 4.99, 2.38, 3.6], "largest_move_of_a_slab_atom_but_H_ang": 0.13, "bader_charge_e": 0.21, "atoms'_Hirshfeld_moments_muB": [-0.4, -0.5, 0.0, 0.4, 0.5], "moment_of_the_cell_muB": 0.0, "highest_filled_and_lowest_empty_level_on_the_mesh_from_the_vacuum_eV": [-3.34, -3.26], "binding_within_the_cluster_lifted_off_and_frozen_eV": 10.95, "binding_of_that_frozen_cluster_to_the_slab_eV": 1.34, "distance_to_its_periodic_image_ang": 8.1, "atoms_from_its_middle_ang": ["Mo -0.66 -0.91 -1.04", "Mo -1.25 1.27 0.27", "Mo 0.03 -0.02 1.59", "Mo 0.63 0.95 -1.02", "Mo 1.26 -1.29 0.20"], "nearest_slab_atoms_ang": ["H -0.67 -0.67 -3.13", "H 0.03 1.64 -3.02", "H 1.72 0.95 -3.11", "H -0.44 -2.47 -3.02", "C -1.07 -1.67 -3.43", "C 1.06 1.79 -3.41", "H -2.11 -1.80 -3.13", "H 1.48 2.74 -3.08", "H -2.23 1.04 -2.96", "H 1.96 -1.70 -2.96"]}, "reacted": {"shape": "three-dimensional", "distances_between_neighbours_ang": [2.65, 2.83, 2.91, 3.09, 3.31], "each_atom's_nearest_in_the_slab_ang": ["H 2.19, Si 2.35, Si 2.41, Si 2.60, Si 2.63, Si 2.66", "H 2.15, Si 2.43, Si 2.51, Si 2.51, C 2.52, Si 2.52, Si 2.63", "H 2.08, C 2.24, Si 2.39, Si 2.39, Si 2.47, C 2.48, Si 2.48", "Si 2.40, Si 2.45, Si 2.45, Si 2.56, Si 2.59, Si 2.64"], "heights_over_the_clean_slab's_highest_atom_but_H_ang": [-1.26, -0.67, -0.94, -3.46, -1.4], "slab_bonds_parted": {"C–Si": 1, "Si–Si": 6}, "largest_move_of_a_slab_atom_but_H_ang": 2.54, "atoms'_Hirshfeld_moments_muB": [-0.1, 0.7, 0.2, 0.0, 0.5], "moment_of_the_cell_muB": 1.5, "work_function_eV": 3.3, "distance_to_its_periodic_image_ang": 6.3, "atoms_from_its_middle_ang": ["Mo 0.28 -3.28 0.29", "Mo -0.72 -0.89 0.87", "Mo -1.53 1.80 0.61", "Mo -0.10 2.87 -1.91", "Mo 2.07 -0.50 0.14"], "nearest_slab_atoms_ang": ["H -1.90 3.23 2.07", "H 3.02 0.21 1.88", "H -0.81 -0.15 2.88", "H 0.52 -4.72 1.92", "C -1.00 0.92 2.60", "Si 0.46 -1.62 -1.37", "Si -3.22 1.64 -1.07", "Si 0.08 0.70 -0.78", "Si 0.06 2.99 -4.31", "Si 1.28 -1.91 2.01", "Si 3.73 -1.61 -1.25", "Si 0.16 5.17 -1.10", "Si -3.10 -0.10 0.66", "C -1.81 4.13 1.41", "Si -2.01 3.96 -0.53", "Si 4.24 0.60 -0.43", "Si -2.28 -2.80 0.37", "Si -2.07 1.82 -3.18", "C 3.95 0.70 1.46", "Si 2.17 1.75 -1.18", "Si 2.01 -4.58 -1.18", "Si 0.16 -5.84 -0.43", "H -1.86 1.18 3.23", "C 0.29 -5.74 1.48", "H -0.12 1.46 2.97", "Si 0.07 5.22 -3.48", "Si 2.01 1.86 -3.51", "Si -1.83 -4.71 -1.01", "Si 2.07 3.93 -0.30", "H -0.88 4.61 1.71", "H 3.87 1.76 1.73", "H -2.64 4.76 1.75", "H 4.75 0.25 2.04", "H 1.61 2.47 1.66", "H -0.63 -6.07 1.96"]}}, "lone_adatom": {"in_r²SCAN+rVV10": {"each_atom's_nearest_in_the_slab_ang": ["H 2.06, H 2.06, H 2.07, Si 2.42, Si 2.42, Si 2.42, C 2.55, C 2.55"], "heights_over_the_clean_slab's_highest_atom_but_H_ang": [-1.18], "largest_move_of_a_slab_atom_but_H_ang": 0.1, "atoms'_Hirshfeld_moments_muB": [0.0], "moment_of_the_cell_muB": 0.0, "highest_filled_and_lowest_empty_level_on_the_mesh_from_the_vacuum_eV": [-3.22, -2.55]}}, "free_atom's_unpaired_electrons": {"r²SCAN+rVV10": 6.0, "PBEsol": 6.0, "rev-vdW-DF2": 6.0, "HSE06+D3(BJ)": 6.0}, "bulk_metal_cohesive_energy_eV": {"r²SCAN+rVV10": 5.99, "PBEsol": 7.12, "rev-vdW-DF2": 6.76}, "clean_slab_in_r²SCAN+rVV10": {"band_edges_from_the_vacuum_on_a_3x3_mesh_through_Gamma_eV": [-3.96, -2.72]}, "other_runs": "Those of the lone adatom, the clean slab and the other references are in this pair's record of two atoms, and each smaller cluster's in its own.", "notes_on_the_results": {"doubts": ["The lone adatom lies 1.2 Å below the slab's highest atom but H, and so in the surface or a hollow of it.", "With 2, 3, 4 and 5 Mo a reacted structure lies lower in r²SCAN+rVV10, so the intact ones that the energies use are only metastable."]}, "run_times": ["relaxations with a learned potential, and not DFT, 4 runs (104 atoms): 1 to 30 s each on one shared H100.", "search for a cluster's structures on the learned potential PET-MAD-S v1.6.0 (104 atoms): 1,763 s on 8 vCPUs (AMD EPYC).", "search for a cluster's structures on the learned potential PET-OMat-S v1.0.0 (104 atoms): 1,145 s on 8 vCPUs (AMD EPYC).", "r²SCAN+rVV10 points of a first look at a cluster (first steps chosen on PET-MAD-S v1.6.0, corrected to them), in the DFT code, 5 runs (104 atoms): 264 to 509 s each on 8 vCPUs (AMD EPYC, Intel Xeon).", "r²SCAN+rVV10 points of a first look at a cluster (first steps chosen on PET-OMat-S v1.0.0, corrected to them), in the DFT code, 10 runs (104 atoms): 174 to 550 s each on 8 vCPUs (AMD EPYC, Intel Xeon).", "r²SCAN+rVV10 points of a first look at a cluster, in the DFT code, 5 runs (104 atoms): 370 to 802 s each on 8 vCPUs (Intel Xeon).", "r²SCAN+rVV10 points that relax a cluster (first steps chosen on PET-OMat-S v1.0.0, corrected to them), in the DFT code, 7 runs (104 atoms): 402 to 1,803 s each on 8 vCPUs (AMD EPYC, Intel Xeon).", "r²SCAN+rVV10 points that relax a cluster, in the DFT code, 4 runs (104 atoms): 101 to 349 s each on 8 vCPUs (AMD EPYC, Intel Xeon).", "r²SCAN+rVV10 points that relax a cluster, with the search for lower states, in the DFT code, 2 runs (104 atoms): 314 to 466 s each on 16 vCPUs (AMD EPYC).", "r²SCAN+rVV10 points that relax a cluster, with the search for lower states (first steps chosen on PET-OMat-S v1.0.0, corrected to them), in the DFT code, 2 runs (104 atoms): 722 to 1,573 s each on 16 vCPUs (Intel Xeon).", "search for a cluster's structures at the lone adatom's depth, on the learned potential PET-MAD-S v1.6.0, 2 runs (104 atoms): 319 to 376 s each on 16 vCPUs (Intel Xeon).", "search for a cluster's structures at the lone adatom's depth, on the learned potential PET-OMat-S v1.0.0, 2 runs (104 atoms): 176 to 252 s each on 16 vCPUs (AMD EPYC, Intel Xeon).", "r²SCAN+rVV10 points that relax a cluster (first steps chosen on PET-MAD-S v1.6.0, corrected to them), in the DFT code (104 atoms): 1,097 s on 8 vCPUs (Intel Xeon).", "r²SCAN+rVV10 points of a first look at a cluster (first steps chosen on PET-MAD-S v1.6.0, corrected to them), in the DFT code (104 atoms): 37 s on one H100.", "r²SCAN+rVV10 points of a first look at a cluster (first steps chosen on PET-OMat-S v1.0.0, corrected to them), in the DFT code (104 atoms): 21 s on one H100.", "r²SCAN+rVV10 points that relax a cluster (first steps chosen on PET-MAD-S v1.6.0, corrected to them), in the DFT code (104 atoms): 27 s on one H100.", "r²SCAN+rVV10 points that relax a cluster (first steps chosen on PET-OMat-S v1.0.0, corrected to them), in the DFT code (104 atoms): 21 s on one H100.", "r²SCAN+rVV10 points that relax a cluster, with the search for lower states (first steps chosen on PET-MAD-S v1.6.0, corrected to them), in the DFT code (104 atoms): 63 s on one H100.", "PBEsol points that relax a cluster, with the search for lower states, in the DFT code (104 atoms): 326 s on 16 vCPUs (AMD EPYC).", "rev-vdW-DF2 points that relax a cluster, with the search for lower states, in the DFT code (104 atoms): 359 s on 16 vCPUs (AMD EPYC).", "r²SCAN+rVV10 single points of a cluster lifted off its slab, with the search for lower states, in the DFT code (5 atoms): 240 s on 8 vCPUs (Intel Xeon)."]}